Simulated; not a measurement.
{"property": "local vibrational modes of a defect", "host": "wurtzite AlN", "formula": "AlN", "defect": "C on a site of N paired with Y on a site of Al", "symbol": "C_N–Y_Al", "charge": "+3", "space_group_of_the_host": "P6_3mc", "series": ["Local modes of C on a site of N paired with another defect, in wurtzite AlN", "Local modes of C_N–Y_Al in wurtzite AlN, by charge", "Local modes of C_N–Y_Al(+3) across hosts"], "method": "Every value is calculated by DFT, and not measured, in the plane-wave PAW program VASP 6.6.1, and is in the meta-GGA r²SCAN unless it's under another method's name. The cell has 72 sites, on the lattice of r²SCAN in our DFT code, with one mean-value k-point, a cutoff of 500 eV and the PAW files Al, C_GW_new, N_GW_new and Y_sv. Its charge has a uniform background, and its forces no correction for that. Each run began with a rough one in PBEsol, from neutral atoms, whose mismatch in charge can set off a BRMIX warning there. The form and spin that it starts from were the lowest at this charge in HSE06, in a search of many sites, shapes and spins in our DFT code, on an earlier build, in which this charge is stable for some Fermi levels. That leaves out states whose carrier spreads into the host's bands. Such a search misses a lower form in about 4% of cases. r²SCAN relaxed that start, and moved the light atom (C#1) by ±0.02 Å along three axes. The other force constants began as the perfect supercell's in r²SCAN, with guessed springs for new bonds. Those that a local mode needs were then calculated, by further moves along it, until at least 95% of it lay along calculated moves. That analysis is by our own code. To compare methods, the screened hybrid HSE06 and the GGAs PBEsol and RPBE were each set to relax the defect in that cell, and to move it there along the highest of those modes, up to three (only the highest of a degenerate set), allowing for a small change in their shape. All keep that one lattice. Each method's own would change its values. There is no dispersion term, spin–orbit coupling, temperature or zero-point expansion of the lattice.", "lab_check": "For modes of heavier atoms, r²SCAN passed a check against 45 measured lines in semiconductors, with none in an oxide. It found no mode for one. Its harmonic values of the rest were 2.0% off on average and 9% at worst, and its changes between defects in one host were 8% off, with the right sign in 269 of the 270 that were over 3%. HSE06 was about 2% off, and PBEsol and RPBE 3 to 4% too low. Over both H and heavier atoms, 45 isotope shifts were 4.6% off. Most of the measured lines were read in abstracts, reviews and tables, and no mode in a gap of the host's bands was among them.", "known_error": "In 95 defects in oxides, nitrides and other crystals with wide gaps, a cell of about twice this size changed local modes by 0.5% on average and 2.6% at most, but for one that relaxed otherwise. A 2×2×2 k-mesh changed those of about 120 defects by 0.2% on average and 3% at most. Harder PAW files at 950 eV changed 115 defects' modes by 0.5% on average and 7% at most. Moving every atom changed three defects' by at most 0.2%. A mode near a band's edge can count as local in one cell and not in another, and one can be missed if it's weakly localised, above all in a gap, or if it lies mostly on a displaced neighbour. Under 1,000 cm⁻¹ HSE06's values, which come from its forces, are now and then rough. ", "definitions": "A local mode here lies outside the perfect crystal's phonon bands (over 1% above their top, or in a gap and 2.5% clear of them), and has at least 30% of its kinetic energy on the light atoms and their neighbours. The defect's other atoms may have modes of their own, which are given apart, and only where they were calculated and lie over 2% above the bands. The point group is that of the atoms within about 3 Å of the defect, to 0.05 Å. Modes that it makes degenerate are given as one, at their mean, since the cell's shape and its k-points can split them, and can lower the point group too. Wavenumbers are harmonic unless they're called anharmonic, and are for each element's commonest isotope. Whether a mode shows in infrared absorption or Raman scattering isn't calculated. A light atom's force constants and own wavenumbers are with every other atom held, along its three principal axes, and aren't lines of a spectrum. Its quartiles are those of the wavenumbers among which its kinetic energy along that axis is shared once all atoms move. Inside the host's bands these are rough, since they rest mostly on the perfect crystal's force constants, and are no sharp lines. A small v is a vacancy.", "notes": ["In the search this charge was not stable in r²SCAN, so it may not occur in equilibrium.", "In the search r²SCAN preferred a somewhat different structure, so in r²SCAN this one may be metastable."], "structure_in_r²SCAN": {"shape": "One C lies between the sites, with 1 N at 1.40 Å, 2 Al at 1.94 to 2.02 Å and 1 Y at 2.48 Å. One Y lies 0.37 Å from a 4-fold site of Al, with 4 N at 2.15 to 2.97 Å and 1 C at 2.48 Å. A 4-fold site of N is empty, 1.29 Å from the C and 1.53 Å from the Y. Those two atoms are 2.48 Å apart. Of the host's other atoms, these have drawn together: Al–N from 3.08 to 2.25 Å. Of the host's other atoms, these have drawn apart: Al–N from 1.90 to 2.48 Å.", "point_group": "C1", "atoms_Å": {"C#1": "0.000 0.000 0.000", "N#2": "-0.697 0.388 -1.147", "Al#3": "0.966 -0.521 -1.601", "Al#4": "-1.072 0.603 1.598", "Y#5": "2.062 0.319 1.348"}, "largest_force_left_eV/Å": 0.005}, "electrons_in_r²SCAN": {"net_spin_μB": 0, "least_gap_within_one_spin_at_the_k_point_eV": 1.09, "energies_of_other_net_spins_above_it_unrelaxed_eV": {"2 μB": 0.34}}, "top_of_the_host's_phonon_bands_in_r²SCAN": "898 cm⁻¹, from the force constants of a perfect cell of 160 sites. Those lack the long-range field of the longest longitudinal optical waves, which may lie higher, or in a gap. Without that field a gap among the optical bands can also close, and a mode in it then isn't listed.", "local_modes": [{"r²SCAN_wavenumber_cm⁻¹": 1109, "degeneracy": 1, "lies": "23% above the host's phonon bands", "motion": "It mainly stretches N#2–C#1.", "shares_of_its_kinetic_energy": {"C#1": 0.58, "N#2": 0.39}, "moves_for_a_longest_of_1": {"C#1": "0.47 -0.18 0.86", "N#2": "-0.44 0.22 -0.58", "Al#3": "0.08 -0.04 -0.04"}, "changes_of_bonds_with_those_moves": {"C#1–N#2": 1.75, "C#1–Al#3": 0.51, "C#1–Al#4": -0.4, "C#1–Y#5": -0.85}, "direction_of_C#1's_move": "30° from the c axis", "isotopes_in_r²SCAN": [{"change": "¹³C in place of ¹²C at C#1", "wavenumber_cm⁻¹": 1085, "shift_cm⁻¹": -24.9}, {"change": "¹⁵N in place of ¹⁴N at N#2", "wavenumber_cm⁻¹": 1095, "shift_cm⁻¹": -14.5}], "by_method_cm⁻¹": {"r²SCAN": 1109, "HSE06": 1225, "PBEsol": 1108, "RPBE": 1066}, "methods'_range_as_%_of_their_mean": 14.1}], "light_atoms_in_r²SCAN": [{"atom": "C#1", "neighbours_Å": {"N#2": 1.397, "Al#3": 1.941, "Al#4": 2.016, "Y#5": 2.484}, "principal_axes": [{"axis": "-0.40 0.11 -0.91", "force_constant_eV/Å²": 34.1, "own_wavenumber_cm⁻¹": 879, "quartiles_cm⁻¹": [340, 1110, 1110]}, {"axis": "0.85 -0.33 -0.42", "force_constant_eV/Å²": 22.3, "own_wavenumber_cm⁻¹": 711, "quartiles_cm⁻¹": [650, 790, 800]}, {"axis": "0.35 0.94 -0.04", "force_constant_eV/Å²": 9.2, "own_wavenumber_cm⁻¹": 457, "quartiles_cm⁻¹": [410, 480, 490]}]}], "bonds_by_method_Å": {"C#1–N#2": {"r²SCAN": 1.397, "HSE06": 1.369, "PBEsol": 1.394, "RPBE": 1.411}}, "host_crystal": {"primitive_cell_Å": ["3.1071 0.0000 0.0000", "-1.5536 2.6908 0.0000", "0.0000 0.0000 4.9789"], "supercell_matrices": {"72 sites": [[-3, -1, -1], [3, 1, -1], [0, -3, 1]]}}, "run_times": ["r²SCAN relaxation, force constants and local modes, in VASP, in the small cell (72 atoms): 844 s on 16 vCPUs (AMD EPYC).", "HSE06 relaxation and displacements, in VASP, in the small cell (72 atoms): 1,174 s on 16 vCPUs (Intel Xeon).", "PBEsol relaxation and displacements, in VASP, in the small cell (72 atoms): 281 s on 16 vCPUs (AMD EPYC).", "RPBE relaxation and displacements, in VASP, in the small cell (72 atoms): 321 s on 16 vCPUs (AMD EPYC).", "r²SCAN single point at another spin, in VASP, in the small cell (72 atoms): 70 s on 16 vCPUs (AMD EPYC)."]}